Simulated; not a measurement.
{"material": "Ibam Ba₂ZnBi₂(010) on I-42d SiO₂(110)", "family": "junctions of semiconductors and insulators", "design": {"substrate": "SiO2 I-42d", "film": "Ba2ZnBi2", "fit": 1}, "method": "One abrupt interface between two stoichiometric slabs in vacuum, at 0 K, with the film strained to the substrate. Indices are on the axes of each space group's standard setting. Each crystal was relaxed beforehand in r²SCAN+rVV10 in VASP. The learned potential PET-MAD ranked its faces and endings, and with D3 chose the arrangement, and but for magnetic metals and some other magnets set the film's thinning and inner displacements and each slab's far face, which DFT holds as they are. r²SCAN+rVV10 in our DFT code (PAW, 480 eV, dipole correction) relaxed up to 6 Å on each side of the interface, and the same atoms of each slab alone, for up to three pairs of endings. The values are those of the pair with the highest work of separation less the cost of its two cuts, which is the potential's less what the bare slabs gain in DFT. That pair's bare substrate is then looked up in a table, made once beforehand, of the slabs that this library's calculations relaxed for the same cut of that face. The lowest in the same cell and on the same k-mesh is taken, unless one on another mesh, or in a smaller cell that tiles this one, is clearly lower. Any with more paired anions is passed over. The table's slab is run as it stands, in this cell and on this k-mesh, and here it's 0.98 J/m² lower than the search's own. So the work of separation, the substrate's bare levels and the dipole are that slab's. The bare film is the search's own, and may not be its lowest. The field that carries the joined cell's band edges to the interface is still fitted with the search's own slab. Band edges are those of the unstrained bulk crystals in HSE06, plus any spin–orbit shift, lined up by the atoms' potentials in each slab's middle, and followed to the interface along any field there. The spin–orbit shifts of Ba₂ZnBi₂ are HSE06's own, on that build. They're how far the whole zone's edges move, against the mean potential, when the coupling is turned on.", "check_against_measurements": {"summary": "The valence offsets were compared with published measurements on 103 pairs, whatever face was measured, and the conduction offsets on 40, many of them derived from measured gaps. They were 0.91 and 0.93 eV off (root mean square). Half of the valence offsets were within 0.38 eV, but 19 missed by over 1 eV, and the worst by 3.9 eV. Sorted afterwards, those with a face that is said to be made neutral by a partly filled plane, or with a warning of a field, did no better than predicting no change, and those with a gap of over 6 eV were about 1.2 eV off. The work and the dipole are unchecked. About a fifth of the library was added after this comparison: most of its magnets, ordered alloys and semimetals, every crystal of over 24 atoms, and those with Pr, Nd or a noble gas.", "properties": {"valence offset": {"bar": "missed, with a mean error in a change of 0.92 eV, against a bar of 0.35 and 1.76 for predicting no change", "least_change_taken_as_resolved": "0.95 eV"}, "conduction offset": {"bar": "missed, with a mean error in a change of 0.70 eV, against a bar of 0.35 and 1.42 for predicting no change", "least_change_taken_as_resolved": "0.95 eV"}}}, "known_limit": "Our DFT code often warns that a k-mesh, which is shifted off Γ, lacks the crystal's symmetry. For 107 bulk crystals with that warning, the HSE06 gaps were within 0.1 eV of VASP's. Its effect on the slabs is untested.", "warnings": ["Nothing tests how far the two crystals would react in time, or whether this interface could be grown. Other faces, endings or oxygen contents can give very different values."], "caution": "Some of these results are doubtful; see the notes after them.", "substrate": {"formula": "SiO2", "space_group": "I-42d", "lattice_lengths_A": [4.886, 4.886, 7.298], "face": "(110)", "cells_in_the_ending": 1, "outer_planes_before_relaxing": "O, Si at 0.5 Å, O at 1.0 Å, O at 1.7 Å", "on_the_relaxed_bare_face": "each element's outermost atom lies at a depth of 0.0 Å for O and 1.2 Å for Si", "hse06_gap_eV": 7.83, "r2scan_rvv10_gap_without_spin_orbit_coupling_eV": 6.53, "spin_orbit_coupling_included": false, "bare_ionisation_energy_eV": 9.66, "bare_electron_affinity_eV": 1.83}, "film": {"formula": "Ba2ZnBi2", "space_group": "Ibam", "lattice_lengths_A": [7.304, 14.387, 7.094], "face": "(010)", "cells_in_the_ending": 1, "outer_planes_before_relaxing": "Ba₂, Bi₂ at 0.3 Å, Zn₂ at 1.9 Å", "on_the_relaxed_bare_face": "each element's outermost atom lies at a depth of 0.0 Å for Ba, 0.2 Å for Bi and 1.9 Å for Zn", "note": "The lattice lengths are the unstrained crystal's, and the bare levels the strained film's.", "hse06_gap_eV": null, "r2scan_rvv10_gap_without_spin_orbit_coupling_eV": 0.37, "spin_orbit_coupling_included": true, "bare_ionisation_energy_eV": null, "bare_electron_affinity_eV": null}, "fit": "1 cell of Ba₂ZnBi₂(010) on 2 of SiO₂(110), with [001] along [1-10], in 50.4 Å² and 106 atoms; the film is strained by −0.1% and −2.6% in the plane and +0.9% along its normal", "values": {"valence_offset_eV": null, "conduction_offset_eV": null, "work_of_separation_J_per_m2": 0.55, "shortest_distance_across_A": 2.62, "interface_dipole_eV": -0.95, "alignment": null}, "standard_errors": {}, "definitions": {"valence_offset_eV": "The film's valence edge less the substrate's.", "conduction_offset_eV": "The film's conduction edge less the substrate's.", "work_of_separation_J_per_m2": "The energy to part the interface into two relaxed slabs, with the film still strained.", "shortest_distance_across_A": "The shortest distance between an atom of the substrate and one of the film.", "interface_dipole_eV": "How far joining raises the film's levels against the substrate's, from where a common vacuum level puts them."}, "search": ["the learned potential PET-MAD, with D3's dispersion, relaxed 32 placings, and has a work of separation of 1.57 J/m² for this one, against its own bare slabs", "SiO₂ ends, before relaxing and in one cell of its face, in O, Si at 0.5 Å, O at 1.0 Å, O at 1.7 Å", "Ba₂ZnBi₂ ends, before relaxing and in one cell of its face, in Ba₂, Bi₂ at 0.3 Å, Zn₂ at 1.9 Å"], "other_endings": [], "bonding": "shortest distance across 2.62 Å (Bi–Si, the film's atom first); contacts within 1.17 times their covalent radii and 0.7 Å of both atoms' shortest: Bi–Si 4.0 per nm² at 2.62 Å, Ba–O 13.9 per nm² at 2.76–3.19 Å", "structure": {"cell_A": [[4.75, 5.017, 0.0], [-5.3, 5.017, 0.0], [0.0, 0.0, 60.48]], "symbols": "O Si O O Si O O Si O O Si O O Si O O Si O O Si O O Si O O Si O O Si O O Si O O Si O O Si O O Si O O Si O O Si O O Si O O Si O O Si O O Si O O Si O O Si O Ba Ba Bi Bi Zn Zn Bi Bi Ba Ba Ba Ba Bi Bi Zn Zn Bi Bi Ba Ba Ba Ba Bi Bi Zn Zn Bi Bi Ba Ba Ba Ba Bi Bi Zn Zn Bi Bi Ba Ba", "substrate_atoms": 66, "positions_from_the_learned_potential_A": [[0.73, 2.08, 7.51], [1.91, 2.48, 8.37], [2.5, 3.94, 8.65], [-2.57, 6.5, 9.34], [-2.77, 4.99, 9.86], [0.75, 4.74, 10.39], [3.26, 4.74, 11.09], [-5.29, 5.02, 11.61], [0.19, 1.53, 12.1], [0.05, 4.03, 12.85], [-0.14, 2.51, 13.34], [-1.92, 7.26, 13.83], [0.86, 2.24, 14.58], [2.38, 2.51, 15.07], [2.56, 4.03, 15.56], [-2.6, 6.54, 16.31], [-2.79, 5.02, 16.8], [0.73, 4.75, 17.29], [3.24, 4.75, 18.03], [-5.3, 5.02, 18.52], [0.19, 1.53, 19.01], [0.05, 4.03, 19.76], [-0.14, 2.51, 20.25], [-1.91, 7.23, 20.78], [0.86, 2.25, 21.5], [2.37, 2.53, 21.97], [2.58, 4.07, 22.44], [-2.63, 6.61, 23.28], [-2.79, 5.06, 23.71], [0.75, 4.71, 24.21], [3.24, 4.8, 24.93], [-0.02, 0.42, 25.37], [-0.02, 2.0, 25.36], [0.45, 7.1, 7.51], [1.63, 7.49, 8.37], [-2.53, 3.94, 8.65], [2.46, 6.5, 9.34], [2.25, 4.99, 9.86], [-4.27, 4.74, 10.39], [-1.76, 4.74, 11.09], [-0.26, 5.02, 11.61], [-0.09, 6.55, 12.1], [-0.22, 9.05, 12.85], [-0.41, 7.53, 13.34], [-1.65, 2.24, 13.83], [0.59, 7.26, 14.58], [-2.65, 2.51, 15.07], [-2.46, 4.03, 15.56], [2.43, 6.54, 16.31], [2.24, 5.02, 16.8], [-4.3, 4.75, 17.29], [-1.79, 4.75, 18.03], [-0.27, 5.02, 18.52], [-0.09, 6.54, 19.01], [-0.22, 9.05, 19.76], [-0.41, 7.53, 20.25], [-1.64, 2.24, 20.78], [0.59, 7.28, 21.5], [-2.66, 2.55, 21.98], [-2.46, 4.07, 22.49], [2.39, 6.6, 23.26], [2.23, 5.04, 23.66], [-4.25, 4.75, 24.32], [-1.77, 4.83, 24.97], [-0.21, 5.33, 25.38], [-0.14, 6.91, 25.5], [0.25, 4.64, 52.96], [-5.15, 5.0, 52.97], [-2.53, 2.52, 52.69], [-2.37, 7.12, 52.69], [-0.07, 7.33, 51.03], [-2.45, 4.82, 51.03], [-4.75, 4.62, 49.41], [-0.15, 5.02, 49.41], [-2.83, 7.55, 49.06], [-2.08, 2.09, 49.06], [-4.73, 4.6, 45.73], [-0.17, 5.03, 45.73], [-2.81, 7.55, 45.41], [-2.09, 2.08, 45.41], [0.2, 2.31, 43.77], [2.57, 4.82, 43.76], [0.28, 4.6, 42.12], [-5.19, 5.04, 42.12], [-2.55, 2.53, 41.8], [-2.35, 7.11, 41.8], [0.3, 4.6, 38.47], [-5.2, 5.03, 38.47], [-2.53, 2.53, 38.15], [-2.37, 7.1, 38.15], [-0.07, 7.33, 36.51], [-2.45, 4.82, 36.5], [-4.74, 4.6, 34.86], [-0.16, 5.04, 34.86], [-2.83, 7.55, 34.54], [-2.08, 2.09, 34.54], [-4.71, 4.6, 31.28], [-0.18, 5.07, 31.24], [2.45, 2.6, 30.81], [-2.06, 2.1, 30.8], [0.23, 2.19, 29.13], [2.65, 4.89, 29.13], [0.15, 4.66, 27.87], [-4.88, 4.73, 27.85], [-2.42, 2.5, 26.49], [-2.63, 7.49, 26.42]], "relaxed_positions_A": [[0.73, 2.08, 7.51], [1.91, 2.48, 8.37], [2.5, 3.94, 8.65], [-2.57, 6.5, 9.34], [-2.77, 4.99, 9.86], [0.75, 4.74, 10.39], [3.26, 4.74, 11.09], [-5.29, 5.02, 11.61], [0.19, 1.53, 12.1], [0.05, 4.03, 12.85], [-0.14, 2.51, 13.34], [-1.92, 7.26, 13.83], [0.86, 2.24, 14.58], [2.38, 2.51, 15.07], [2.56, 4.03, 15.56], [-2.6, 6.54, 16.31], [-2.79, 5.02, 16.8], [0.73, 4.75, 17.29], [3.24, 4.75, 18.03], [-5.3, 5.02, 18.52], [0.19, 1.53, 19.01], [0.05, 4.03, 19.76], [-0.14, 2.51, 20.25], [-1.92, 7.22, 20.75], [0.87, 2.23, 21.48], [2.38, 2.52, 21.97], [2.6, 4.06, 22.4], [-2.61, 6.59, 23.25], [-2.78, 5.04, 23.71], [0.76, 4.68, 24.16], [3.26, 4.77, 24.9], [-0.01, 0.41, 25.36], [-0.01, 1.99, 25.32], [0.45, 7.1, 7.51], [1.63, 7.49, 8.37], [-2.53, 3.94, 8.65], [2.46, 6.5, 9.34], [2.25, 4.99, 9.86], [-4.27, 4.74, 10.39], [-1.76, 4.74, 11.09], [-0.26, 5.02, 11.61], [-0.09, 6.55, 12.1], [-0.22, 9.05, 12.85], [-0.41, 7.53, 13.34], [-1.65, 2.24, 13.83], [0.59, 7.26, 14.58], [-2.65, 2.51, 15.07], [-2.46, 4.03, 15.56], [2.43, 6.54, 16.31], [2.24, 5.02, 16.8], [-4.3, 4.75, 17.29], [-1.79, 4.75, 18.03], [-0.27, 5.02, 18.52], [-0.09, 6.54, 19.01], [-0.22, 9.05, 19.76], [-0.41, 7.53, 20.25], [-1.65, 2.25, 20.75], [0.59, 7.27, 21.49], [-2.65, 2.54, 21.98], [-2.45, 4.06, 22.47], [2.4, 6.57, 23.22], [2.24, 5.02, 23.65], [-4.25, 4.74, 24.29], [-1.75, 4.81, 24.96], [-0.18, 5.3, 25.37], [-0.11, 6.88, 25.47], [0.29, 4.66, 52.95], [-5.12, 5.02, 52.95], [-2.5, 2.54, 52.67], [-2.33, 7.14, 52.67], [-0.04, 7.35, 51.01], [-2.42, 4.84, 51.01], [-4.72, 4.64, 49.39], [-0.12, 5.04, 49.39], [-2.79, 7.56, 49.04], [-2.05, 2.11, 49.04], [-4.69, 4.62, 45.72], [-0.14, 5.05, 45.72], [-2.77, 7.57, 45.39], [-2.06, 2.1, 45.39], [0.23, 2.32, 43.75], [2.61, 4.83, 43.75], [0.31, 4.61, 42.11], [-5.15, 5.06, 42.1], [-2.52, 2.54, 41.78], [-2.32, 7.13, 41.78], [0.33, 4.62, 38.46], [-5.16, 5.05, 38.45], [-2.5, 2.55, 38.13], [-2.33, 7.12, 38.13], [-0.04, 7.34, 36.49], [-2.42, 4.83, 36.49], [-4.71, 4.61, 34.85], [-0.13, 5.06, 34.84], [-2.79, 7.56, 34.52], [-2.05, 2.11, 34.52], [-4.71, 4.63, 31.3], [-0.11, 5.03, 31.28], [2.53, 2.54, 30.79], [-2.07, 2.14, 30.8], [0.24, 2.22, 29.16], [2.66, 4.86, 29.2], [0.15, 4.7, 27.89], [-4.89, 4.75, 27.85], [-2.41, 2.47, 26.6], [-2.61, 7.46, 26.51]], "largest_force_eV_per_A": 0.035}, "notes_on_the_results": {"warnings": ["Over the whole zone, and with spin–orbit coupling, HSE06 leaves Ba₂ZnBi₂ next to no gap, so it has no band edges to line up.", "Alone, the slab of SiO₂ has rearranged, moving an atom of O by 2.7 Å. Its bare levels are that slab's, and the work is measured against it.", "The method joins the film to the table's slab again only where under 0.5 J/m² of work is left, so this joined cell is the search's own, and may not be the lowest. A lower one would have a higher work, and could have another line-up and dipole.", "The comparison with measurements had each search's own bare slabs and joined cell, so it doesn't test a work that is found this way."], "why_null": "Values of hse06_gap_eV, bare_ionisation_energy_eV, bare_electron_affinity_eV, valence_offset_eV, conduction_offset_eV and alignment that aren't known to be sound are left out."}, "run_times": ["structure search with the learned potential PET-MAD and D3 (106 atoms): 272 s on 16 vCPUs (AMD EPYC).", "r²SCAN+rVV10 potentials and edges of a bulk crystal in our DFT code, 2 runs (6 to 10 atoms): 6 to 13 s each on 16 vCPUs (AMD EPYC).", "HSE06 band edges of a bulk crystal in our DFT code, 2 runs (6 to 10 atoms): 8 to 21 s each on 16 vCPUs (AMD EPYC).", "r²SCAN+rVV10 relaxation of a slab in our DFT code, 3 runs (40 to 106 atoms): 30 to 299 s each on 16 vCPUs (AMD EPYC, Intel Xeon).", "r²SCAN+rVV10 single point of a slab in our DFT code, 3 runs (40 to 106 atoms): 24 to 232 s each on 16 vCPUs (AMD EPYC, Intel Xeon).", "r²SCAN+rVV10 single point of the table's slab in our DFT code (66 atoms): 62 s on 16 vCPUs (Intel Xeon).", "HSE06 band edges of SiO₂, at listed points and over the zone, in our DFT code (6 atoms): 9 s on 16 vCPUs (AMD EPYC).", "HSE06 band edges of Ba₂ZnBi₂, at listed points and over the zone, in our DFT code (10 atoms): 18 s on 16 vCPUs (AMD EPYC).", "HSE06 band edges of Ba₂ZnBi₂ over the zone, without and with spin–orbit coupling, each started from r²SCAN, in our DFT code (10 atoms): 256 s on 16 vCPUs (Intel Xeon)."]}